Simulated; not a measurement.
{"material": "Pmmn Cu₃Sn(001) on I4/mmm Bi₂O₂Se(112)", "family": "metals on semiconductors and insulators", "design": {"substrate": "Bi2O2Se", "film": "Cu3Sn", "fit": 1}, "method": "One abrupt interface between two stoichiometric slabs in vacuum, at 0 K, with the film strained to the substrate. Indices are on the axes of each space group's standard setting. Each crystal was relaxed beforehand in r²SCAN+rVV10 in VASP. The learned potential PET-MAD ranked its faces and endings, and with D3 chose the arrangement, and but for magnetic metals and some other magnets set the film's thinning and inner displacements and each slab's far face, which DFT holds as they are. r²SCAN+rVV10 in our DFT code (PAW, 480 eV, dipole correction) relaxed up to 6 Å on each side of the interface, and the same atoms of each slab alone, for up to three pairs of endings. The values are those of the pair with the highest work of separation less the cost of its two cuts, which is the potential's less what the bare slabs gain in DFT. Band edges are those of the unstrained bulk crystals in HSE06, plus any spin–orbit shift, lined up by the atoms' potentials in each slab's middle, and followed to the interface along any field there. The spin–orbit shifts of Bi₂O₂Se are HSE06's own, on that build. They're how far the whole zone's edges move, against the mean potential, when the coupling is turned on.", "check_against_measurements": {"summary": "The barriers were compared with published measurements on 249 pairs, whatever face was measured and with a pair's two barriers related by its measured gap, and were 0.45 eV off for electrons and 0.53 for holes (root mean square), with the largest misses on wide gaps. Their differences between two substrates under one metal beat predicting none, though for electrons only narrowly without the gaps of over 5 eV, but those between two metals on one substrate didn't: they were 0.44 eV off against 0.38, though 70% of those measured at 0.2 eV or more had the right sign. The works were compared with those of 62 pairs, mostly from liquid drops on ceramics or glass and then raised by 28% (the median by which the solid metals' calculated surface energies exceed their liquids' measured surface tensions), and were 0.76 J/m² too high on average, most of all on nitrides, SiC and diamond, and their differences were worse than predicting none (1.04 against 0.54 J/m²). The dipole is unchecked. Where two metals' barriers were calculated to differ by 0.65 eV or more, the measured difference was typically a third of that, so a ranking of metals is the calculation's, and may not hold in real contacts. The 25 electron barriers that were calculated at 0.6 eV or less, with 1.5 eV or more for holes, were 0.5 eV too low on average. About a fifth of the library was added after this comparison: most of its magnets, ordered alloys and semimetals, every crystal of over 24 atoms, and those with Pr, Nd or a noble gas. Eleven electron barriers with those metals, seven of them Cr's, were then 0.77 eV off, or 0.43 without Cr on BN, which was 2.2 eV too low. Three more were stopped unfinished.", "properties": {"electron barrier": {"bar": "missed, with an error in a change of substrate of 0.63 eV, against a bar of 0.40 and 1.31 for predicting no change", "least_change_taken_as_resolved": "0.65 eV"}, "hole barrier": {"bar": "missed, with an error in a change of substrate of 0.80 eV, against a bar of 0.40 and 1.71 for predicting no change", "least_change_taken_as_resolved": "0.8 eV"}}, "failed": {"a barrier's change between two metals on one substrate": "an error of 0.44 eV, against a bar of 0.40 and 0.38 for predicting no change", "work of separation": "an error in a change of 1.04 J/m², against a bar of 0.45 and 0.54 for predicting no change"}}, "known_limit": "Against measurements of liquid metals on crystals with a gap, this method's works of separation did worse than predicting no change. They are those of ideal, clean faces, and can be many times the measured ones, above all on diamond, SiC and nitrides. Our DFT code often warns that a k-mesh, which is shifted off Γ, lacks the crystal's symmetry. For 107 bulk crystals with that warning, the HSE06 gaps were within 0.1 eV of VASP's. Its effect on the slabs is untested.", "warnings": ["Nothing tests how far the two crystals would react in time, or whether this interface could be grown. Other faces, endings or oxygen contents can give very different values."], "caution": "Some of these results are doubtful; see the notes after them.", "substrate": {"formula": "Bi2O2Se", "space_group": "I4/mmm", "lattice_lengths_A": [3.884, 3.884, 12.224], "face": "(112)", "cells_in_the_ending": 1, "outer_planes_before_relaxing": "Bi, O₂Se at 0.7 Å, Bi at 1.5 Å, Bi at 2.5 Å", "on_the_relaxed_bare_face": "each element's outermost atom lies at a depth of 0.0 Å for Bi, 0.4 Å for O and 0.4 Å for Se", "hse06_gap_eV": 0.86, "r2scan_rvv10_gap_without_spin_orbit_coupling_eV": 0.85, "spin_orbit_coupling_included": true, "bare_ionisation_energy_eV": 5.27, "bare_electron_affinity_eV": 4.41}, "film": {"formula": "Cu3Sn", "space_group": "Pmmn", "lattice_lengths_A": [4.282, 5.459, 4.757], "face": "(001)", "cells_in_the_ending": 1, "outer_planes_before_relaxing": "CuSn, Cu₂ at 0.9 Å, Cu₂ at 2.4 Å", "on_the_relaxed_bare_face": "each element's outermost atom lies at a depth of 0.0 Å for Sn and 0.4 Å for Cu", "note": "The lattice lengths are the unstrained crystal's, and the bare levels the strained film's.", "bare_work_function_eV": 4.58}, "fit": "3 cells of Cu₃Sn(001) on 2 of Bi₂O₂Se(112), with [010] along [1-10], in 73.6 Å² and 162 atoms; the film is strained by +4.3% and +0.6% in the plane and −2.7% along its normal", "values": {"electron_barrier_eV": null, "hole_barrier_eV": null, "work_of_separation_J_per_m2": 0.83, "shortest_distance_across_A": 2.33, "interface_dipole_eV": null}, "standard_errors": {"electron_barrier_eV": null, "hole_barrier_eV": null, "interface_dipole_eV": null}, "definitions": {"electron_barrier_eV": "The substrate's conduction edge less the Fermi level.", "hole_barrier_eV": "The Fermi level less the substrate's valence edge.", "work_of_separation_J_per_m2": "The energy to part the interface into two relaxed slabs, with the film still strained.", "shortest_distance_across_A": "The shortest distance between an atom of the substrate and one of the film.", "interface_dipole_eV": "How far joining raises the film's levels against the substrate's, from where a common vacuum level puts them.", "standard_errors": "Rough allowances for tied endings, a field in a slab, charge in r²SCAN's bands or a semimetal's gap on the k-mesh. They aren't statistical, and leave out the method's own error."}, "search": ["the learned potential PET-MAD, with D3's dispersion, relaxed 32 placings, and has a work of separation of 0.89 J/m² for this one", "Bi₂O₂Se ends, before relaxing and in one cell of its face, in Bi, O₂Se at 0.7 Å, Bi at 1.5 Å, Bi at 2.5 Å", "Cu₃Sn ends, before relaxing and in one cell of its face, in CuSn, Cu₂ at 0.9 Å, Cu₂ at 2.4 Å"], "other_endings": [], "bonding": "shortest distance across 2.33 Å (Sn–O, the film's atom first); contacts within 1.17 times their covalent radii and 0.7 Å of both atoms' shortest: Sn–O 1.4 per nm² at 2.33 Å, Cu–Bi 5.4 per nm² at 2.68–3.09 Å, Sn–Se 2.7 per nm² at 2.71–2.73 Å", "structure": {"cell_A": [[5.494, 0.0, 0.0], [0.0, 13.402, 0.0], [0.0, 0.0, 50.4]], "symbols": "Bi O O Se Bi Bi O O Se Bi Bi O O Se Bi Bi O O Se Bi Bi O O Se Bi Bi O O Se Bi Bi O O Se Bi Bi O O Se Bi Bi O O Se Bi Bi O O Se Bi Bi O O Se Bi Bi O O Se Bi Bi O O Se Bi Bi O O Se Bi Bi O O Se Bi Bi O O Se Bi Bi O O Se Bi Bi O O Se Bi Sn Cu Cu Cu Cu Cu Cu Sn Sn Cu Cu Cu Cu Cu Cu Sn Sn Cu Cu Cu Cu Cu Cu Sn Sn Cu Cu Cu Cu Cu Cu Sn Sn Cu Cu Cu Cu Cu Cu Sn Sn Cu Cu Cu Cu Cu Cu Sn Sn Cu Cu Cu Cu Cu Cu Sn Sn Cu Cu Cu Cu Cu Cu Sn Sn Cu Cu Cu Cu Cu Cu Sn", "substrate_atoms": 90, "positions_from_the_learned_potential_A": [[2.74, 0.8, 7.64], [4.05, 5.79, 7.98], [1.43, 5.79, 7.98], [5.49, 2.23, 8.0], [2.74, 4.15, 8.61], [5.49, 6.31, 9.56], [1.4, 4.52, 10.38], [4.09, 4.52, 10.38], [2.75, 1.18, 10.36], [0.0, 2.85, 11.06], [2.75, 5.12, 12.16], [4.12, 3.41, 12.9], [1.37, 3.41, 12.9], [5.49, 0.05, 12.9], [2.75, 1.69, 13.63], [5.49, 3.99, 14.67], [1.37, 2.28, 15.4], [4.12, 2.28, 15.4], [2.75, 5.63, 15.4], [5.49, 0.57, 16.14], [2.75, 2.87, 17.17], [4.12, 1.15, 17.91], [1.37, 1.15, 17.91], [5.49, 4.5, 17.91], [2.75, 6.14, 18.64], [5.49, 1.74, 19.68], [1.37, 0.03, 20.41], [4.12, 0.03, 20.41], [2.75, 3.38, 20.41], [5.49, 5.01, 21.15], [2.75, 0.61, 22.18], [4.12, 5.6, 22.92], [1.37, 5.6, 22.92], [5.49, 2.25, 22.92], [2.76, 3.87, 23.66], [0.02, 6.21, 24.66], [1.39, 4.5, 25.47], [4.12, 4.46, 25.5], [2.76, 1.13, 25.38], [0.06, 2.77, 26.22], [2.8, 4.89, 27.25], [4.23, 3.27, 28.03], [1.5, 3.23, 27.87], [0.04, 13.37, 27.82], [2.77, 1.52, 28.51], [2.74, 7.5, 7.64], [4.05, 12.49, 7.98], [1.43, 12.5, 7.98], [5.49, 8.93, 8.0], [2.74, 10.85, 8.61], [5.49, 13.01, 9.56], [1.4, 11.22, 10.38], [4.09, 11.22, 10.38], [2.75, 7.88, 10.36], [0.0, 9.56, 11.06], [2.75, 11.82, 12.16], [4.12, 10.11, 12.9], [1.37, 10.11, 12.9], [5.49, 6.76, 12.9], [2.75, 8.39, 13.63], [5.49, 10.69, 14.67], [1.37, 8.98, 15.4], [4.12, 8.98, 15.4], [2.75, 12.33, 15.4], [5.49, 7.27, 16.14], [2.75, 9.57, 17.17], [4.12, 7.85, 17.91], [1.37, 7.85, 17.91], [5.49, 11.2, 17.91], [2.75, 12.84, 18.64], [5.49, 8.44, 19.68], [1.37, 6.73, 20.41], [4.12, 6.73, 20.41], [2.75, 10.08, 20.41], [5.49, 11.72, 21.15], [2.75, 7.32, 22.18], [4.12, 12.3, 22.92], [1.37, 12.3, 22.92], [5.49, 8.95, 22.92], [2.74, 10.6, 23.62], [5.49, 12.92, 24.66], [1.38, 11.21, 25.4], [4.1, 11.22, 25.4], [2.73, 7.77, 25.37], [5.47, 9.5, 26.16], [2.73, 11.65, 27.16], [4.04, 9.98, 27.79], [1.38, 10.0, 27.8], [5.48, 6.81, 27.84], [2.69, 8.34, 28.2], [2.57, 1.22, 42.76], [5.32, 1.21, 42.39], [1.21, 12.38, 41.92], [3.95, 12.39, 41.93], [1.24, 1.22, 40.37], [3.91, 1.22, 40.37], [2.58, 12.39, 39.76], [5.32, 12.38, 39.62], [2.58, 1.22, 38.08], [5.33, 1.22, 37.97], [1.22, 12.39, 37.29], [3.95, 12.38, 37.28], [1.2, 1.22, 35.79], [3.96, 1.22, 35.79], [2.58, 12.38, 35.12], [5.33, 12.38, 35.04], [2.57, 1.24, 33.46], [5.32, 1.23, 33.37], [1.15, 12.43, 32.72], [4.01, 12.43, 32.76], [1.16, 1.21, 31.15], [3.96, 1.2, 31.17], [2.6, 12.28, 30.75], [5.33, 12.29, 30.31], [2.57, 5.69, 42.76], [5.32, 5.68, 42.39], [1.21, 3.45, 41.92], [3.95, 3.45, 41.93], [1.24, 5.68, 40.37], [3.91, 5.68, 40.37], [2.58, 3.45, 39.76], [5.32, 3.45, 39.62], [2.58, 5.69, 38.08], [5.33, 5.69, 37.97], [1.22, 3.45, 37.29], [3.95, 3.45, 37.28], [1.2, 5.69, 35.79], [3.96, 5.69, 35.79], [2.58, 3.44, 35.14], [5.32, 3.45, 35.06], [2.57, 5.66, 33.48], [5.32, 5.67, 33.39], [1.12, 3.44, 32.77], [4.0, 3.44, 32.74], [1.21, 5.55, 31.2], [3.92, 5.56, 31.19], [2.53, 3.36, 30.76], [5.27, 3.44, 30.17], [2.57, 10.16, 42.76], [5.32, 10.15, 42.39], [1.21, 7.92, 41.92], [3.95, 7.92, 41.93], [1.24, 10.15, 40.37], [3.91, 10.15, 40.37], [2.58, 7.92, 39.76], [5.32, 7.92, 39.62], [2.58, 10.15, 38.08], [5.33, 10.15, 37.97], [1.22, 7.92, 37.29], [3.95, 7.92, 37.28], [1.2, 10.15, 35.79], [3.96, 10.15, 35.79], [2.58, 7.95, 35.13], [5.33, 7.93, 35.07], [2.59, 10.19, 33.39], [5.33, 10.17, 33.35], [1.18, 7.91, 32.82], [4.0, 7.9, 32.82], [1.2, 10.07, 31.1], [3.98, 10.06, 31.1], [2.6, 7.8, 30.83], [5.35, 7.77, 30.43]], "relaxed_positions_A": [[2.74, 0.8, 7.64], [4.05, 5.79, 7.98], [1.43, 5.79, 7.98], [5.49, 2.23, 8.0], [2.74, 4.15, 8.61], [5.49, 6.31, 9.56], [1.4, 4.52, 10.38], [4.09, 4.52, 10.38], [2.75, 1.18, 10.36], [0.0, 2.85, 11.06], [2.75, 5.12, 12.16], [4.12, 3.41, 12.9], [1.37, 3.41, 12.9], [5.49, 0.05, 12.9], [2.75, 1.69, 13.63], [5.49, 3.99, 14.67], [1.37, 2.28, 15.4], [4.12, 2.28, 15.4], [2.75, 5.63, 15.4], [5.49, 0.57, 16.14], [2.75, 2.87, 17.17], [4.12, 1.15, 17.91], [1.37, 1.15, 17.91], [5.49, 4.5, 17.91], [2.75, 6.14, 18.64], [5.49, 1.74, 19.68], [1.37, 0.03, 20.41], [4.12, 0.03, 20.41], [2.75, 3.38, 20.41], [5.49, 5.01, 21.15], [2.75, 0.61, 22.18], [4.12, 5.6, 22.92], [1.37, 5.6, 22.92], [5.49, 2.25, 22.92], [2.77, 3.87, 23.71], [0.04, 6.22, 24.64], [1.39, 4.51, 25.5], [4.12, 4.45, 25.53], [2.76, 1.13, 25.34], [0.09, 2.78, 26.27], [2.83, 4.91, 27.28], [4.28, 3.3, 28.11], [1.56, 3.24, 27.89], [0.07, 13.38, 27.86], [2.79, 1.52, 28.6], [2.74, 7.5, 7.64], [4.05, 12.49, 7.98], [1.43, 12.5, 7.98], [5.49, 8.93, 8.0], [2.74, 10.85, 8.61], [5.49, 13.01, 9.56], [1.4, 11.22, 10.38], [4.09, 11.22, 10.38], [2.75, 7.88, 10.36], [0.0, 9.56, 11.06], [2.75, 11.82, 12.16], [4.12, 10.11, 12.9], [1.37, 10.11, 12.9], [5.49, 6.76, 12.9], [2.75, 8.39, 13.63], [5.49, 10.69, 14.67], [1.37, 8.98, 15.4], [4.12, 8.98, 15.4], [2.75, 12.33, 15.4], [5.49, 7.27, 16.14], [2.75, 9.57, 17.17], [4.12, 7.85, 17.91], [1.37, 7.85, 17.91], [5.49, 11.2, 17.91], [2.75, 12.84, 18.64], [5.49, 8.44, 19.68], [1.37, 6.73, 20.41], [4.12, 6.73, 20.41], [2.75, 10.08, 20.41], [5.49, 11.72, 21.15], [2.75, 7.32, 22.18], [4.12, 12.3, 22.92], [1.37, 12.3, 22.92], [5.49, 8.95, 22.92], [2.74, 10.62, 23.64], [5.49, 12.94, 24.65], [1.39, 11.23, 25.39], [4.11, 11.23, 25.39], [2.72, 7.75, 25.36], [5.47, 9.52, 26.18], [2.73, 11.69, 27.15], [4.04, 10.01, 27.77], [1.38, 10.04, 27.79], [5.47, 6.87, 27.9], [2.69, 8.38, 28.24], [2.56, 1.21, 42.81], [5.31, 1.21, 42.44], [1.19, 12.38, 41.98], [3.93, 12.38, 41.98], [1.23, 1.21, 40.42], [3.89, 1.21, 40.42], [2.56, 12.38, 39.81], [5.31, 12.38, 39.68], [2.56, 1.21, 38.14], [5.31, 1.21, 38.02], [1.2, 12.38, 37.34], [3.93, 12.38, 37.34], [1.18, 1.21, 35.84], [3.94, 1.21, 35.84], [2.57, 12.38, 35.17], [5.32, 12.37, 35.08], [2.55, 1.24, 33.47], [5.3, 1.23, 33.42], [1.14, 12.42, 32.73], [3.99, 12.43, 32.78], [1.12, 1.25, 31.18], [3.96, 1.24, 31.21], [2.59, 12.29, 30.78], [5.32, 12.31, 30.34], [2.56, 5.68, 42.81], [5.31, 5.67, 42.44], [1.19, 3.44, 41.98], [3.93, 3.44, 41.98], [1.23, 5.67, 40.42], [3.89, 5.67, 40.42], [2.56, 3.44, 39.81], [5.31, 3.44, 39.68], [2.56, 5.68, 38.14], [5.31, 5.68, 38.02], [1.2, 3.44, 37.34], [3.93, 3.44, 37.34], [1.18, 5.68, 35.84], [3.94, 5.68, 35.84], [2.56, 3.43, 35.21], [5.3, 3.44, 35.1], [2.56, 5.65, 33.5], [5.31, 5.66, 33.44], [1.12, 3.44, 32.8], [3.98, 3.44, 32.76], [1.2, 5.58, 31.23], [3.9, 5.59, 31.22], [2.51, 3.4, 30.77], [5.25, 3.49, 30.22], [2.56, 10.15, 42.81], [5.31, 10.14, 42.44], [1.19, 7.91, 41.98], [3.93, 7.91, 41.98], [1.23, 10.14, 40.42], [3.89, 10.14, 40.42], [2.56, 7.91, 39.81], [5.31, 7.91, 39.68], [2.56, 10.14, 38.14], [5.31, 10.14, 38.02], [1.2, 7.91, 37.34], [3.93, 7.91, 37.34], [1.18, 10.14, 35.84], [3.94, 10.15, 35.84], [2.57, 7.94, 35.18], [5.31, 7.92, 35.11], [2.58, 10.17, 33.4], [5.32, 10.16, 33.38], [1.17, 7.89, 32.84], [3.99, 7.88, 32.85], [1.19, 10.09, 31.12], [3.98, 10.08, 31.12], [2.59, 7.87, 30.87], [5.34, 7.78, 30.47]], "largest_force_eV_per_A": 0.043}, "notes_on_the_results": {"warnings": ["The Fermi level has reached r²SCAN's own conduction band, whose carriers hold it back, so the barriers are less sure. The edges are read just behind the relaxed atoms.", "The comparison with measurements had no search of the whole zone, and took every spin–orbit shift from r²SCAN, so it doesn't test how the edges of Bi₂O₂Se are found here."], "why_null": "Values of electron_barrier_eV, hole_barrier_eV and interface_dipole_eV that aren't known to be sound are left out."}, "run_times": ["structure search with the learned potential PET-MAD and D3 (162 atoms): 339 s on 16 vCPUs (AMD EPYC).", "r²SCAN+rVV10 potentials and edges of a bulk crystal in our DFT code (5 atoms): 5 s on 16 vCPUs (AMD EPYC).", "HSE06 band edges of a bulk crystal in our DFT code (5 atoms): 6 s on 16 vCPUs (AMD EPYC).", "r²SCAN+rVV10 relaxation of a slab in our DFT code, 3 runs (72 to 162 atoms): 87 to 939 s each on 16 vCPUs (AMD EPYC).", "r²SCAN+rVV10 single point of a slab in our DFT code (162 atoms): 378 s on 60 vCPUs (Intel Xeon).", "r²SCAN+rVV10 single point of a slab in our DFT code, 2 runs (72 to 90 atoms): 87 to 206 s each on 16 vCPUs (AMD EPYC, Intel Xeon).", "HSE06 band edges of Bi₂O₂Se, at listed points and over the zone, in our DFT code (5 atoms): 14 s on 16 vCPUs (AMD EPYC).", "HSE06 band edges of Bi₂O₂Se over the zone, without and with spin–orbit coupling, each started from r²SCAN, in our DFT code (5 atoms): 34 s on 16 vCPUs (Intel Xeon)."]}